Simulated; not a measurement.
{"formula": "LaAu2(SO4)4", "space_group": "C2/m", "property": "band gap", "method": {"name": "HSE06, without phonons or spin–orbit coupling, but for the values that name the coupling", "program": "dft", "known_error": "We have no test on such magnets, and in our tests on 44 magnetic insulators of 3d metals HSE06 missed the measured gap by 0.7 eV on average."}, "notes": ["The least direct gap is taken within one spin.", "That is with the moments along c, and is only an estimate, since a magnet's band edges may be other states in the two methods.", "Coordinates of k are in the reciprocal axes of the conventional cell.", "The remaining notes are on the crystal's structure and ground state.", "r²SCAN can choose the wrong magnetic order, or give one to a crystal that really has none."], "caution": "The crystal's structure or ground state is in some doubt; see the notes after the results.", "values": {"band_gap_eV": 2.04, "gap_type": "indirect", "valence_top_at": "zone-boundary point k = (1, 0, −0.5)", "conduction_bottom_at": "zone-boundary point k = (0.5, 0.5, −0.5)", "least_direct_gap_eV": 2.12, "least_direct_gap_at": "zone-boundary point k = (0.5, 0.5, −0.5)", "band_gap_with_spin_orbit_eV": 2.0, "sizes_of_the_largest_moments_within_atomic_spheres_μB": {"Au": 0.55}}, "structure": {"cell": {"a": 9.143, "b": 9.056, "c": 8.73, "beta": 108.98}, "sites": [["La", "2a", 0, 0, 0], ["Au", "2c", 0, 0, 0.5], ["Au", "2d", 0, 0.5, 0.5], ["S", "8j", 0.1683, 0.2519, 0.736], ["O", "8j", 0.0246, 0.3502, 0.675], ["O", "8j", 0.1397, 0.1632, 0.8626], ["O", "8j", 0.1795, 0.1589, 0.6001], ["O", "8j", 0.1934, 0.1572, 0.207]], "relaxed_in": "r²SCAN", "starting_structure": "a guess, made by putting other elements into another crystal's structure, and relaxing or resizing it with learned potentials"}, "ground_state": {"method": "r²SCAN", "program": "dft", "energy_above_hull_meV_per_atom": 3, "band_gap_eV": 0.85, "band_gap_with_spin_orbit_eV": 0.81, "magnetic_order": "ferromagnetic", "kind_of_order_is_decided_in_this_method": false}, "notes_on_the_results": {"notes": ["Both edges belong to the majority spin.", "The gap with spin–orbit coupling is HSE06's, less the 0.04 eV that the coupling takes from the gap in r²SCAN on this structure.", "The remaining notes are on the crystal's structure and ground state.", "The magnetic order is undecided, since the lowest states are too close to rank with confidence.", "The gap depends on the order: in r²SCAN and on the same k-points, another state, with opposed spins and no net moment, has a gap that is 0.05 eV wider."]}, "run_times": {"this_property": ["HSE06 single point with band energies (23 atoms, 30 k-points, bands at 6 k-points, spin-polarised): 70 s on 16 vCPUs (AMD EPYC)."]}}